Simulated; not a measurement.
{"formula": "AgMgP2O7", "space_group": "C2", "property": "a calculation that gave no result", "of": {"calculation": "magnetocrystalline anisotropy", "settings": {"functional": "r2SCAN", "self-consistent": false}}, "method": {"name": "magnetocrystalline anisotropy, for the crystal as relaxed in r²SCAN", "program": "dft"}, "notes": ["The remaining notes are on the crystal's structure and ground state.", "r²SCAN can choose the wrong magnetic order, or give one to a crystal that really has none."], "caution": "The crystal's structure or ground state is in some doubt; see the notes after the results.", "structure": {"cell": {"a": 6.718, "b": 8.455, "c": 4.556, "beta": 104.14}, "sites": [["Ag", "2a", 0, 0, 0], ["Mg", "2a", 0, 0.6193, 0], ["P", "4c", 0.2033, 0.2958, 0.4123], ["O", "2b", 0, 0.2341, 0.5], ["O", "4c", 0.1323, 0.8003, 0.2883], ["O", "4c", 0.1698, 0.4532, 0.2589], ["O", "4c", 0.2457, 0.1609, 0.2095]], "relaxed_in": "r²SCAN", "starting_structure": "a guess, made by putting other elements into another crystal's structure, and relaxing or resizing it with learned potentials"}, "ground_state": {"method": "r²SCAN", "program": "dft", "energy_above_hull_meV_per_atom": 1, "magnetic_order": "antiferromagnetic"}, "notes_on_the_results": {"notes": ["The anisotropy is not settled, since second variation couldn't be solved, and self-consistent runs alone aren't made for an order of so low a symmetry. The finest k-mesh has 75 points, with a smearing of 0.05 eV.", "The remaining notes are on the crystal's structure and ground state.", "Without a U, the gap in r²SCAN of a compound with moments on an open d shell can be several times too narrow."]}, "run_times": {"this_calculation": ["r²SCAN single point with force-theorem magnetic anisotropy, stopped by an error (22 atoms, 75 k-points, spin-polarised): 63 s on 16 vCPUs (AMD EPYC).", "r²SCAN single point (22 atoms, 75 k-points, spin-polarised): 18 s on 16 vCPUs (AMD EPYC).", "pymatgen, Ewald sums of magnetic dipoles: 1 s on 4 vCPUs (AMD EPYC).", "Together these used 22 vCPU-minutes."]}}